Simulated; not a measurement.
{"material": "P-4m2 AlInP₂(100) [zincblende (110)] on I-42d CdGeAs₂(100)", "family": "junctions of semiconductors and insulators", "design": {"substrate": "CdGeAs2", "film": "AlInP2", "fit": 1}, "method": "One abrupt interface between two stoichiometric slabs in vacuum, at 0 K, with the film strained to the substrate. Indices are on the axes of each space group's standard setting. Each crystal was relaxed beforehand in r²SCAN+rVV10 in VASP. The learned potential PET-MAD ranked its faces and endings, and with D3 chose the arrangement, and but for magnetic metals and some other magnets set the film's thinning and inner displacements and each slab's far face, which DFT holds as they are. r²SCAN+rVV10 in our DFT code (PAW, 480 eV, dipole correction) relaxed up to 6 Å on each side of the interface, and the same atoms of each slab alone, for up to three pairs of endings. The values are those of the pair with the highest work of separation less the cost of its two cuts, which is the potential's less what the bare slabs gain in DFT. Band edges are those of the unstrained bulk crystals in HSE06, plus any spin–orbit shift from r²SCAN in VASP, lined up by the atoms' potentials in each slab's middle, and followed to the interface along any field there.", "check_against_measurements": {"summary": "The valence offsets were compared with published measurements on 103 pairs, whatever face was measured, and the conduction offsets on 40, many of them derived from measured gaps. They were 0.91 and 0.93 eV off (root mean square). Half of the valence offsets were within 0.38 eV, but 19 missed by over 1 eV, and the worst by 3.9 eV. Sorted afterwards, those with a face that is said to be made neutral by a partly filled plane, or with a warning of a field, did no better than predicting no change, and those with a gap of over 6 eV were about 1.2 eV off. The work and the dipole are unchecked. About a fifth of the library was added after this comparison: most of its magnets, ordered alloys and semimetals, every crystal of over 24 atoms, and those with Pr, Nd or a noble gas.", "properties": {"valence offset": {"bar": "missed, with a mean error in a change of 0.92 eV, against a bar of 0.35 and 1.76 for predicting no change", "least_change_taken_as_resolved": "0.95 eV"}, "conduction offset": {"bar": "missed, with a mean error in a change of 0.70 eV, against a bar of 0.35 and 1.42 for predicting no change", "least_change_taken_as_resolved": "0.95 eV"}}}, "warnings": ["Under this face, AlInP₂'s ordered cell has planes with unlike shares of In and Al, where a random alloy's are alike. So its bare levels and the values belong to this ordering and ending, and needn't be the alloy's.", "AlInP₂ is a small ordered cell, which stands for a crystal whose mixed atoms are usually disordered. Its gap and band edges may differ from a random one's by a few tenths of an eV.", "Nothing tests how far the two crystals would react in time, or whether this interface could be grown. Other faces, endings or oxygen contents can give very different values."], "caution": "Some of these results are doubtful; see the notes after them.", "substrate": {"formula": "CdGeAs2", "space_group": "I-42d", "lattice_lengths_A": [5.96, 5.96, 11.266], "face": "(100)", "cells_in_the_ending": 1, "outer_planes_before_relaxing": "CdGe, As₃ at 1.4 Å, As at 1.7 Å, Cd₂Ge₂ at 3.0 Å (the cut goes through a plane of Cd₂Ge₂, and leaves it partly filled, with CdGe)", "on_the_relaxed_bare_face": "each element's outermost atom lies at a depth of 0.0 Å for Ge, 1.3 Å for Cd and 1.5 Å for As", "hse06_gap_eV": 0.45, "r2scan_rvv10_gap_without_spin_orbit_coupling_eV": 0.15, "spin_orbit_coupling_included": true, "bare_ionisation_energy_eV": 4.57, "bare_electron_affinity_eV": 4.12}, "film": {"formula": "AlInP2", "space_group": "P-4m2", "lattice_lengths_A": [4.0, 4.0, 5.688], "face": "(100)", "cells_in_the_ending": 1, "outer_planes_before_relaxing": "AlP, InP at 2.0 Å", "on_the_relaxed_bare_face": "each element's outermost atom lies at a depth of 0.0 Å for P, 0.7 Å for Al and 2.1 Å for In", "note": "The lattice lengths are the unstrained crystal's, and the bare levels the strained film's.", "hse06_gap_eV": 2.19, "r2scan_rvv10_gap_without_spin_orbit_coupling_eV": 1.84, "spin_orbit_coupling_included": true, "bare_ionisation_energy_eV": 5.92, "bare_electron_affinity_eV": 3.73}, "fit": "6 cells of AlInP₂(100) on 2 of CdGeAs₂(100), with [001] along [001], in 134.3 Å² and 248 atoms; the film is strained by −0.7% and −1.0% in the plane and +0.7% along its normal", "values": {"valence_offset_eV": -0.57, "conduction_offset_eV": 1.16, "work_of_separation_J_per_m2": 0.9, "shortest_distance_across_A": 2.33, "interface_dipole_eV": 0.77, "alignment": "straddling (type I), with the lower conduction edge in CdGeAs₂ and the higher valence edge in CdGeAs₂"}, "standard_errors": {}, "definitions": {"valence_offset_eV": "The film's valence edge less the substrate's.", "conduction_offset_eV": "The film's conduction edge less the substrate's.", "work_of_separation_J_per_m2": "The energy to part the interface into two relaxed slabs, with the film still strained.", "shortest_distance_across_A": "The shortest distance between an atom of the substrate and one of the film.", "interface_dipole_eV": "How far joining raises the film's levels against the substrate's, from where a common vacuum level puts them."}, "search": ["the learned potential PET-MAD, with D3's dispersion, relaxed 64 placings of 4 pairs of endings, and has a work of separation of 0.94 J/m² for this one", "CdGeAs₂ ends, before relaxing and in one cell of its face, in CdGe, As₃ at 1.4 Å, As at 1.7 Å, Cd₂Ge₂ at 3.0 Å (the cut goes through a plane of Cd₂Ge₂, and leaves it partly filled, with CdGe)", "AlInP₂ ends, before relaxing and in one cell of its face, in AlP, InP at 2.0 Å", "AlInP₂'s indices are on its ordered cell's axes, and its (100) is the (110) face of its parent zincblende"], "other_endings": ["in the same DFT with CdGeAs₂ ending in As₂, Cd₂Ge₂ at 1.5 Å, As₃ at 2.9 Å (the cut goes through a plane of As₄, and leaves it partly filled, with As₂), which ranks 0.04 J/m² behind: valence offset −0.65 eV, conduction offset +1.08 eV, dipole +0.30 eV and work of separation 0.83 J/m², with a bare ionisation energy of 4.97 eV for CdGeAs₂ and P–As nearest across (its joined cell's furthest atom, of As, moved 1.17 Å)", "in the same DFT with AlInP₂ ending in InP, AlP at 2.0 Å, which ranks 0.07 J/m² behind: valence offset −0.69 eV, conduction offset +1.04 eV, dipole +0.47 eV and work of separation 0.83 J/m², with a bare ionisation energy of 5.74 eV for AlInP₂ and P–As nearest across (its joined cell's furthest atom, of Cd, moved 1.12 Å; less sure, for a rearranged bare slab)"], "bonding": "shortest distance across 2.33 Å (P–As, the film's atom first); contacts within 1.17 times their covalent radii and 0.7 Å of both atoms' shortest: P–As 1.5 per nm² at 2.33–2.40 Å, Al–As 3.0 per nm² at 2.40–2.60 Å, P–Ge 1.5 per nm² at 2.43 Å, P–Cd 1.5 per nm² at 2.45–2.51 Å, Al–Ge 1.5 per nm² at 2.49–2.67 Å", "structure": {"cell_A": [[0.0, 11.266, 0.0], [-11.92, 0.0, 0.0], [0.0, 0.0, 57.6]], "symbols": "Cd Ge As As As As Cd Cd Ge Ge As As As As Cd Cd Ge Ge As As As As Cd Cd Ge Ge As As As As Cd Cd Ge Ge As As As As Cd Cd Ge Ge As As As As Cd Cd Ge Ge As As As As Cd Cd Ge Ge As As As As Cd Ge Cd Ge As As As As Cd Cd Ge Ge As As As As Cd Cd Ge Ge As As As As Cd Cd Ge Ge As As As As Cd Cd Ge Ge As As As As Cd Cd Ge Ge As As As As Cd Cd Ge Ge As As As As Cd Cd Ge Ge As As As As Cd Ge In P Al P In P Al P In P Al P In P Al P In P Al P In P Al P In P Al P In P Al P In P Al P In P Al P In P Al P In P Al P In P Al P In P Al P In P Al P In P Al P In P Al P In P Al P In P Al P In P Al P In P Al P In P Al P In P Al P In P Al P In P Al P In P Al P In P Al P In P Al P In P Al P In P Al P", "substrate_atoms": 128, "positions_from_the_learned_potential_A": [[-2.93, 8.52, 8.46], [-3.58, 1.93, 7.12], [-3.74, 3.55, 8.84], [-2.01, 1.73, 9.0], [-1.0, 6.93, 8.69], [-4.76, 10.2, 9.01], [-11.82, 2.87, 10.35], [-2.79, 5.8, 10.3], [-0.07, 8.48, 10.32], [-3.06, 0.02, 10.45], [-1.52, 9.88, 11.72], [-4.64, 7.05, 11.81], [-4.35, 1.42, 11.94], [-1.48, 4.24, 12.0], [-2.98, 8.45, 13.35], [-0.0, 11.27, 13.35], [-2.98, 2.82, 13.35], [-0.0, 5.63, 13.35], [-4.47, 4.22, 14.67], [-1.66, 1.41, 14.84], [-1.32, 7.04, 14.84], [-4.47, 9.86, 15.01], [-0.0, 2.82, 16.33], [-2.98, 5.63, 16.33], [-0.0, 8.45, 16.33], [-2.98, 11.27, 16.33], [-1.49, 9.86, 17.65], [-4.64, 7.04, 17.82], [-4.3, 1.41, 17.82], [-1.49, 4.22, 17.99], [-2.98, 8.45, 19.31], [-0.0, 11.27, 19.31], [-2.98, 2.82, 19.31], [-0.0, 5.63, 19.31], [-4.47, 4.22, 20.63], [-1.66, 1.41, 20.8], [-1.32, 7.04, 20.8], [-4.47, 9.86, 20.97], [-0.0, 2.82, 22.29], [-2.98, 5.63, 22.29], [-0.0, 8.45, 22.29], [-2.98, 11.27, 22.29], [-1.49, 9.86, 23.61], [-4.64, 7.04, 23.78], [-4.3, 1.41, 23.78], [-1.49, 4.22, 23.95], [-2.98, 8.45, 25.27], [-0.0, 11.27, 25.27], [-2.98, 2.82, 25.27], [-0.0, 5.63, 25.27], [-4.45, 4.22, 26.6], [-1.61, 1.43, 26.87], [-1.38, 6.98, 26.78], [-4.37, 9.92, 26.99], [-11.87, 2.78, 28.48], [-3.03, 5.61, 28.34], [-11.88, 8.3, 28.25], [-2.93, 0.03, 28.42], [-1.2, 9.93, 29.79], [-4.63, 7.01, 29.89], [-4.29, 1.48, 29.84], [-1.32, 4.46, 30.01], [-5.92, 10.98, 30.6], [-6.58, 5.87, 30.85], [-8.89, 8.52, 8.46], [-9.54, 1.93, 7.12], [-9.7, 3.55, 8.84], [-7.97, 1.73, 9.0], [-6.96, 6.93, 8.69], [-10.72, 10.2, 9.01], [-5.86, 2.87, 10.35], [-8.75, 5.8, 10.3], [-6.03, 8.48, 10.32], [-9.02, 0.02, 10.45], [-7.48, 9.88, 11.72], [-10.6, 7.05, 11.81], [-10.31, 1.42, 11.94], [-7.44, 4.24, 12.0], [-8.94, 8.45, 13.35], [-5.96, 11.27, 13.35], [-8.94, 2.82, 13.35], [-5.96, 5.63, 13.35], [-10.43, 4.22, 14.67], [-7.62, 1.41, 14.84], [-7.28, 7.04, 14.84], [-10.43, 9.86, 15.01], [-5.96, 2.82, 16.33], [-8.94, 5.63, 16.33], [-5.96, 8.45, 16.33], [-8.94, 11.27, 16.33], [-7.45, 9.86, 17.65], [-10.6, 7.04, 17.82], [-10.26, 1.41, 17.82], [-7.45, 4.22, 17.99], [-8.94, 8.45, 19.31], [-5.96, 11.27, 19.31], [-8.94, 2.82, 19.31], [-5.96, 5.63, 19.31], [-10.43, 4.22, 20.63], [-7.62, 1.41, 20.8], [-7.28, 7.04, 20.8], [-10.43, 9.86, 20.97], [-5.96, 2.82, 22.29], [-8.94, 5.63, 22.29], [-5.96, 8.45, 22.29], [-8.94, 11.27, 22.29], [-7.45, 9.86, 23.61], [-10.6, 7.04, 23.78], [-10.26, 1.41, 23.78], [-7.45, 4.22, 23.95], [-8.94, 8.45, 25.27], [-5.96, 11.27, 25.27], [-8.94, 2.82, 25.27], [-5.96, 5.63, 25.27], [-10.54, 4.12, 26.56], [-7.64, 1.38, 26.76], [-7.1, 7.21, 26.66], [-10.55, 9.85, 26.9], [-5.91, 2.76, 28.21], [-9.02, 5.82, 27.69], [-5.87, 8.53, 28.31], [-9.0, 11.21, 28.18], [-7.75, 9.58, 29.48], [-10.18, 7.21, 29.51], [-9.93, 1.61, 29.99], [-7.57, 4.4, 29.26], [-10.72, 10.59, 30.82], [-11.51, 5.86, 30.96], [-1.93, 11.17, 49.9], [-3.92, 6.88, 50.48], [-3.91, 7.96, 48.38], [-1.93, 9.25, 48.32], [-1.93, 10.77, 46.27], [-3.91, 6.7, 46.32], [-3.91, 7.94, 44.29], [-1.93, 9.23, 44.29], [-1.93, 10.75, 42.28], [-3.91, 6.67, 42.28], [-3.91, 7.94, 40.27], [-1.93, 9.23, 40.27], [-1.93, 10.75, 38.25], [-3.91, 6.67, 38.25], [-3.9, 7.93, 36.19], [-1.97, 9.33, 36.13], [-1.93, 10.79, 33.98], [-3.88, 6.63, 34.13], [-4.0, 7.98, 32.13], [-1.86, 9.05, 31.96], [-1.93, 5.54, 49.9], [-3.92, 1.24, 50.48], [-3.91, 2.33, 48.38], [-1.93, 3.62, 48.32], [-1.93, 5.14, 46.27], [-3.91, 1.07, 46.32], [-3.91, 2.3, 44.29], [-1.93, 3.6, 44.29], [-1.93, 5.12, 42.28], [-3.91, 1.04, 42.28], [-3.91, 2.3, 40.27], [-1.93, 3.6, 40.27], [-1.93, 5.12, 38.25], [-3.91, 1.04, 38.25], [-3.89, 2.27, 36.21], [-1.93, 3.56, 36.21], [-1.93, 5.03, 34.15], [-3.92, 1.12, 34.09], [-4.01, 2.46, 32.08], [-1.83, 3.45, 32.05], [-5.91, 11.17, 49.9], [-7.89, 6.88, 50.48], [-7.89, 7.96, 48.38], [-5.9, 9.25, 48.32], [-5.9, 10.77, 46.27], [-7.89, 6.7, 46.32], [-7.89, 7.94, 44.29], [-5.9, 9.23, 44.29], [-5.9, 10.75, 42.28], [-7.89, 6.67, 42.28], [-7.89, 7.94, 40.27], [-5.9, 9.23, 40.27], [-5.9, 10.75, 38.25], [-7.89, 6.67, 38.25], [-7.87, 7.99, 36.31], [-5.87, 9.26, 36.25], [-6.0, 10.92, 34.33], [-7.84, 6.67, 34.38], [-7.72, 7.79, 32.3], [-5.87, 9.28, 32.44], [-5.91, 5.54, 49.9], [-7.89, 1.24, 50.48], [-7.89, 2.33, 48.38], [-5.9, 3.62, 48.32], [-5.9, 5.14, 46.27], [-7.89, 1.07, 46.32], [-7.89, 2.3, 44.29], [-5.9, 3.6, 44.29], [-5.9, 5.12, 42.28], [-7.89, 1.04, 42.28], [-7.89, 2.3, 40.27], [-5.9, 3.6, 40.27], [-5.9, 5.12, 38.25], [-7.89, 1.04, 38.25], [-7.89, 2.23, 36.17], [-5.89, 3.53, 36.28], [-5.9, 5.08, 34.33], [-7.93, 1.21, 34.05], [-8.22, 3.15, 31.2], [-6.01, 3.86, 32.12], [-9.88, 11.17, 49.9], [-11.87, 6.88, 50.48], [-11.86, 7.96, 48.38], [-9.87, 9.25, 48.32], [-9.87, 10.77, 46.27], [-11.86, 6.7, 46.32], [-11.86, 7.94, 44.29], [-9.87, 9.23, 44.29], [-9.87, 10.75, 42.28], [-11.86, 6.67, 42.28], [-11.86, 7.94, 40.27], [-9.87, 9.23, 40.27], [-9.87, 10.75, 38.25], [-11.86, 6.67, 38.25], [-0.0, 8.03, 36.35], [-9.88, 9.22, 36.29], [-9.7, 10.72, 34.28], [-0.02, 6.6, 34.55], [-11.82, 7.73, 32.55], [-9.83, 8.98, 32.43], [-9.88, 5.54, 49.9], [-11.87, 1.24, 50.48], [-11.86, 2.33, 48.38], [-9.87, 3.62, 48.32], [-9.87, 5.14, 46.27], [-11.86, 1.07, 46.32], [-11.86, 2.3, 44.29], [-9.87, 3.6, 44.29], [-9.87, 5.12, 42.28], [-11.86, 1.04, 42.28], [-11.86, 2.3, 40.27], [-9.87, 3.6, 40.27], [-9.87, 5.12, 38.25], [-11.86, 1.04, 38.25], [-11.86, 2.27, 36.22], [-9.87, 3.54, 36.27], [-9.86, 5.2, 34.41], [-11.77, 0.97, 34.18], [-11.61, 2.34, 32.27], [-10.17, 4.19, 32.1]], "relaxed_positions_A": [[-2.93, 8.52, 8.46], [-3.58, 1.93, 7.12], [-3.74, 3.55, 8.84], [-2.01, 1.73, 9.0], [-1.0, 6.93, 8.69], [-4.76, 10.2, 9.01], [-11.82, 2.87, 10.35], [-2.79, 5.8, 10.3], [-0.07, 8.48, 10.32], [-3.06, 0.02, 10.45], [-1.52, 9.88, 11.72], [-4.64, 7.05, 11.81], [-4.35, 1.42, 11.94], [-1.48, 4.24, 12.0], [-2.98, 8.45, 13.35], [0.0, 11.27, 13.35], [-2.98, 2.82, 13.35], [0.0, 5.63, 13.35], [-4.47, 4.22, 14.67], [-1.66, 1.41, 14.84], [-1.32, 7.04, 14.84], [-4.47, 9.86, 15.01], [0.0, 2.82, 16.33], [-2.98, 5.63, 16.33], [0.0, 8.45, 16.33], [-2.98, 11.27, 16.33], [-1.49, 9.86, 17.65], [-4.64, 7.04, 17.82], [-4.3, 1.41, 17.82], [-1.49, 4.22, 17.99], [-2.98, 8.45, 19.31], [0.0, 11.27, 19.31], [-2.98, 2.82, 19.31], [0.0, 5.63, 19.31], [-4.47, 4.22, 20.63], [-1.66, 1.41, 20.8], [-1.32, 7.04, 20.8], [-4.47, 9.86, 20.97], [0.0, 2.82, 22.29], [-2.98, 5.63, 22.29], [0.0, 8.45, 22.29], [-2.98, 11.27, 22.29], [-1.49, 9.86, 23.61], [-4.64, 7.04, 23.78], [-4.3, 1.41, 23.78], [-1.49, 4.22, 23.95], [-2.98, 8.45, 25.27], [0.0, 11.27, 25.27], [-2.98, 2.82, 25.27], [0.0, 5.63, 25.27], [-4.46, 4.21, 26.58], [-1.61, 1.42, 26.86], [-1.37, 6.98, 26.78], [-4.37, 9.91, 27.0], [-11.88, 2.78, 28.48], [-3.05, 5.62, 28.33], [-11.87, 8.29, 28.26], [-2.95, 0.03, 28.42], [-1.2, 9.95, 29.78], [-4.63, 7.02, 29.89], [-4.26, 1.52, 29.84], [-1.34, 4.45, 30.01], [-5.91, 11.01, 30.61], [-6.58, 5.86, 30.85], [-8.89, 8.52, 8.46], [-9.54, 1.93, 7.12], [-9.7, 3.55, 8.84], [-7.97, 1.73, 9.0], [-6.96, 6.93, 8.69], [-10.72, 10.2, 9.01], [-5.86, 2.87, 10.35], [-8.75, 5.8, 10.3], [-6.03, 8.48, 10.32], [-9.02, 0.02, 10.45], [-7.48, 9.88, 11.72], [-10.6, 7.05, 11.81], [-10.31, 1.42, 11.94], [-7.44, 4.24, 12.0], [-8.94, 8.45, 13.35], [-5.96, 11.27, 13.35], [-8.94, 2.82, 13.35], [-5.96, 5.63, 13.35], [-10.43, 4.22, 14.67], [-7.62, 1.41, 14.84], [-7.28, 7.04, 14.84], [-10.43, 9.86, 15.01], [-5.96, 2.82, 16.33], [-8.94, 5.63, 16.33], [-5.96, 8.45, 16.33], [-8.94, 11.27, 16.33], [-7.45, 9.86, 17.65], [-10.6, 7.04, 17.82], [-10.26, 1.41, 17.82], [-7.45, 4.22, 17.99], [-8.94, 8.45, 19.31], [-5.96, 11.27, 19.31], [-8.94, 2.82, 19.31], [-5.96, 5.63, 19.31], [-10.43, 4.22, 20.63], [-7.62, 1.41, 20.8], [-7.28, 7.04, 20.8], [-10.43, 9.86, 20.97], [-5.96, 2.82, 22.29], [-8.94, 5.63, 22.29], [-5.96, 8.45, 22.29], [-8.94, 11.27, 22.29], [-7.45, 9.86, 23.61], [-10.6, 7.04, 23.78], [-10.26, 1.41, 23.78], [-7.45, 4.22, 23.95], [-8.94, 8.45, 25.27], [-5.96, 11.27, 25.27], [-8.94, 2.82, 25.27], [-5.96, 5.63, 25.27], [-10.55, 4.11, 26.55], [-7.64, 1.38, 26.75], [-7.1, 7.2, 26.67], [-10.56, 9.84, 26.89], [-5.92, 2.77, 28.21], [-9.04, 5.81, 27.71], [-5.89, 8.53, 28.31], [-9.01, 11.23, 28.17], [-7.74, 9.63, 29.47], [-10.17, 7.22, 29.52], [-9.92, 1.61, 29.98], [-7.61, 4.38, 29.28], [-10.67, 10.57, 30.8], [-11.51, 5.83, 30.95], [-1.92, 11.18, 49.92], [-3.91, 6.88, 50.51], [-3.9, 7.96, 48.4], [-1.92, 9.25, 48.34], [-1.92, 10.78, 46.3], [-3.9, 6.71, 46.34], [-3.9, 7.94, 44.32], [-1.92, 9.23, 44.32], [-1.92, 10.76, 42.3], [-3.9, 6.67, 42.3], [-3.9, 7.94, 40.29], [-1.92, 9.23, 40.29], [-1.92, 10.76, 38.28], [-3.9, 6.67, 38.28], [-3.89, 7.94, 36.2], [-1.96, 9.34, 36.14], [-1.94, 10.78, 33.98], [-3.89, 6.64, 34.14], [-3.98, 7.99, 32.13], [-1.84, 9.08, 31.92], [-1.92, 5.55, 49.92], [-3.91, 1.25, 50.51], [-3.9, 2.33, 48.4], [-1.92, 3.62, 48.34], [-1.92, 5.14, 46.3], [-3.9, 1.07, 46.34], [-3.9, 2.31, 44.32], [-1.92, 3.6, 44.32], [-1.92, 5.12, 42.3], [-3.9, 1.04, 42.3], [-3.9, 2.31, 40.29], [-1.92, 3.6, 40.29], [-1.92, 5.12, 38.28], [-3.9, 1.04, 38.28], [-3.88, 2.27, 36.23], [-1.92, 3.57, 36.23], [-1.94, 5.04, 34.17], [-3.91, 1.13, 34.1], [-4.01, 2.47, 32.1], [-1.84, 3.47, 32.06], [-5.9, 11.18, 49.92], [-7.88, 6.88, 50.51], [-7.88, 7.96, 48.4], [-5.89, 9.25, 48.34], [-5.89, 10.78, 46.3], [-7.88, 6.71, 46.34], [-7.88, 7.94, 44.32], [-5.89, 9.23, 44.32], [-5.89, 10.76, 42.3], [-7.88, 6.67, 42.3], [-7.88, 7.94, 40.29], [-5.89, 9.23, 40.29], [-5.89, 10.76, 38.28], [-7.88, 6.67, 38.28], [-7.86, 7.99, 36.33], [-5.87, 9.27, 36.26], [-5.98, 10.92, 34.32], [-7.84, 6.67, 34.39], [-7.69, 7.8, 32.31], [-5.86, 9.29, 32.43], [-5.9, 5.55, 49.92], [-7.88, 1.25, 50.51], [-7.88, 2.33, 48.4], [-5.89, 3.62, 48.34], [-5.89, 5.14, 46.3], [-7.88, 1.07, 46.34], [-7.88, 2.31, 44.32], [-5.89, 3.6, 44.32], [-5.89, 5.12, 42.3], [-7.88, 1.04, 42.3], [-7.88, 2.31, 40.29], [-5.89, 3.6, 40.29], [-5.89, 5.12, 38.28], [-7.88, 1.04, 38.28], [-7.88, 2.23, 36.19], [-5.88, 3.54, 36.3], [-5.9, 5.08, 34.35], [-7.92, 1.23, 34.04], [-8.22, 3.13, 31.23], [-6.01, 3.88, 32.13], [-9.87, 11.18, 49.92], [-11.86, 6.88, 50.51], [-11.85, 7.96, 48.4], [-9.87, 9.25, 48.34], [-9.86, 10.78, 46.3], [-11.85, 6.71, 46.34], [-11.85, 7.94, 44.32], [-9.86, 9.23, 44.32], [-9.86, 10.76, 42.3], [-11.85, 6.67, 42.3], [-11.85, 7.94, 40.29], [-9.86, 9.23, 40.29], [-9.86, 10.76, 38.28], [-11.85, 6.67, 38.28], [0.01, 8.04, 36.36], [-9.87, 9.24, 36.31], [-9.67, 10.72, 34.28], [-0.03, 6.61, 34.55], [-11.82, 7.72, 32.54], [-9.81, 8.97, 32.44], [-9.87, 5.55, 49.92], [-11.86, 1.25, 50.51], [-11.85, 2.33, 48.4], [-9.87, 3.62, 48.34], [-9.86, 5.14, 46.3], [-11.85, 1.07, 46.34], [-11.85, 2.31, 44.32], [-9.86, 3.6, 44.32], [-9.86, 5.12, 42.3], [-11.85, 1.04, 42.3], [-11.85, 2.31, 40.29], [-9.86, 3.6, 40.29], [-9.86, 5.12, 38.28], [-11.85, 1.04, 38.28], [-11.85, 2.27, 36.24], [-9.86, 3.55, 36.28], [-9.87, 5.21, 34.42], [-11.77, 0.95, 34.19], [-11.66, 2.41, 32.38], [-10.16, 4.19, 32.11]], "largest_force_eV_per_A": 0.044}, "notes_on_the_results": {"known_limit": "Our DFT code often warns that a k-mesh, which is shifted off Γ, lacks the crystal's symmetry. For 107 bulk crystals with that warning, the HSE06 gaps were within 0.1 eV of VASP's. Its effect on the slabs is untested. ", "warnings": ["CdGeAs₂'s bare levels, and so the dipole, are those of its partly filled plane, and may be far from a real surface's. So may the line-up, where the crystals hardly bond.", "The joined cell has rearranged, moving an atom of Cd in CdGeAs₂ by 1.5 Å and an atom of Al in AlInP₂ by 1.3 Å, and another search could end elsewhere.", "Alone, the slab of CdGeAs₂ has rearranged, moving an atom of Ge by 1.3 Å. Its bare levels are that slab's, and the work is measured against it."]}, "run_times": ["structure search with the learned potential PET-MAD and D3 (248 atoms): 658 s on 16 vCPUs (AMD EPYC).", "r²SCAN+rVV10 potentials and edges of a bulk crystal in our DFT code, 2 runs (4 to 8 atoms): 5 to 8 s each on 16 vCPUs (AMD EPYC).", "HSE06 band edges of a bulk crystal in our DFT code, 2 runs (4 to 8 atoms): 7 to 21 s each on 16 vCPUs (AMD EPYC).", "r²SCAN+rVV10 relaxation of a slab in our DFT code, 7 runs (120 to 248 atoms): 60 to 2,607 s each on 16 vCPUs (Intel Xeon).", "r²SCAN+rVV10 single point of a slab in our DFT code, 7 runs (120 to 248 atoms): 66 to 1,002 s each on 16 vCPUs (Intel Xeon)."]}